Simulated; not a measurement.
{"formula": "AuScS2", "space_group": "R3m", "property": "orbital make-up of the electronic states", "method": {"name": "r²SCAN, with Löwdin's projections of the states", "program": "our DFT code", "known_error": "In our tests on 61 crystals, our DFT code and VASP agreed within 0.05 eV on a centre and 1 point on a share nine times in ten, but another choice of orbitals often changes a share by 10 to 60% of itself, and typically moves a centre by 0.1 eV, or by 0.3 for an early metal's d and 0.7 for a metal's p."}, "notes": ["Our DFT code projects the states on free atoms' orbitals, made orthogonal by Löwdin's method, and our own script averages over energy, so counts and shares are approximate.", "A shell's centre is the mean energy of the middle 80% of its filled states, over all its element's atoms, and its marks are the means around their 10% and 90% points. Its count includes its share of the bonds, so a formally empty shell has one too.", "Energies are from the valence-band top, and states are counted down to −12 eV, or −17 for Sc 3d and S 3p. A shell may have gaps between its marks, so its centre is a mean and needn't be a level. Weight in a distant band can pull a mark far out, and the centre too.", "The shares of the highest filled and the lowest empty state are means over any states that are degenerate with them. Those within 0.3 eV can differ, since a flatter band nearby can outweigh that state.", "The rest of the states lies in shells that aren't named, such as most elements' outer s, or in no orbital, as between the atoms. Most metals' empty p shells aren't projected on, so their neighbours' counts and shares take in part of that weight.", "The d shell of Sc is wide enough to take in part of the neighbours' states, so its weight in the filled states can be too high.", "These states are calculated without spin–orbit coupling, which would split Au 5d."], "caution": "The crystal's structure or ground state is in some doubt; see the notes after the results.", "values": {"filled_shells": {"Au 5d": {"electrons_per_atom": 9.7, "centre_eV": -2.95, "lower_mark_eV": -4.8, "upper_mark_eV": -1.1}, "Sc 3d": {"electrons_per_atom": 1.7, "centre_eV": null, "lower_mark_eV": null, "upper_mark_eV": -1.0}, "S 3p": {"electrons_per_atom": 4.8, "centre_eV": -3.19, "lower_mark_eV": -5.3, "upper_mark_eV": -0.8}}, "shares_within_0.3_eV_of_the_valence_band_top_percent": {"S 3p": 67, "Au 5d": 25, "Sc 3d": 4, "the rest": 4}, "shares_within_0.3_eV_of_the_conduction_band_bottom_percent": {"Sc 3d": 58, "S 3p": 9, "Au 5d": 2, "the rest": 31}, "shares_of_the_highest_filled_state_percent": {"S 3p": 77, "Au 5d": 22, "the rest": 1}, "shares_of_the_lowest_empty_state_percent": {"Sc 3d": 55, "S 3p": 8, "Au 5d": 2, "the rest": 36}}, "structure": {"cell": {"a": 3.737, "c": 20.407}, "sites": [["Au", "3a", 0, 0, 0], ["Sc", "3a", 0, 0, 0.1524], ["S", "3a", 0, 0, 0.4129], ["S", "3a", 0, 0, 0.886]], "relaxed_in": "r²SCAN", "starting_structure": "a guess, made by putting other elements into another crystal's structure, and relaxing or resizing it with learned potentials"}, "ground_state": {"method": "r²SCAN", "program": "our DFT code", "energy_above_hull_meV_per_atom": 162, "magnetic_order": "none"}, "notes_on_the_results": {"notes": ["Part of Sc 3d lies far down, among the s bands, which pull its lower mark down to −9.7 eV, and can pull its centre too, which comes out at −3.14 eV, so neither is given as a value.", "The remaining notes are on the crystal's structure and ground state.", "Learned potentials relaxed some other structures of this formula and put them higher, and DFT didn't calculate them, so one may still be lower.", "At its size, the gap in r²SCAN is typically 20 to 40% too narrow, by our tests, and can be under half the real one."]}, "run_times": {"this_property": ["Our DFT code, r²SCAN single point with density of states (4 atoms, 9×9×9 k-mesh, 17×17×17 k-mesh for the density of states): 29 s on 4 vCPUs (AMD EPYC)."]}}